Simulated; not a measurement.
{"subject": "Diffusion of H as an interstitial along the coincidence interface of tetragonal WSi2(110) with Ta-terminated WC-type TaN(0001)", "series": ["Interstitials diffusing along the coincidence interface of tetragonal WSi2(110) with Ta-terminated WC-type TaN(0001), in which the moving element changes", "Diffusion of H as an interstitial along interfaces of WSi2 (C11b), in which the liner or cap changes"], "method": "Plane-wave PAW r²SCAN, at a cutoff of 510 eV, with no spin–orbit coupling, zero-point energy, tunnelling or entropy. The periodic cell has 135 sites and one defect, 9.0 Å from its images. Its size is fixed, as are the atoms at its second interface, 13.7 Å away through the WSi2 and 11.0 Å on the other side. The perfect crystal's cell has 81 sites, and meshes that are about as dense. The perfect crystal's lowest form was also relaxed in r²SCAN in a cell of 432 sites. That changes its lowest energy by -0.05 eV in r²SCAN, -0.03 eV in PBEsol and -0.03 eV in RPBE, and the segregation energies count from there. The perfect crystal's barriers are still the smaller cell's. A learned potential proposed the defect's forms and the hops between them, some of several atoms at once, from 4.5 Å into the WSi2, where heights are negative, to 1.0 Å beyond the interface. The guest wasn't tried on the sites of the TaN or inside that, where it may lie lower. An optimiser of ours then relaxed on r²SCAN's forces the forms that might be lowest, and the forms and saddles of the lowest routes, aiming at 0.03 eV/Å, on 6 k-points and with a Gaussian smearing of 0.25 eV. Those runs had no spin. Hops in which atoms pass from site to site in a ring round the cell, or that take an antisite about half its width from the rest of the defect, were left out. Each relaxed hop was traced from end to end, in steps that move no atom by more than about 0.7 Å, so a short one may have no points but its ends and its top. No frequencies were calculated. Each energy is a single point on 34 k-points, with a search for lower electronic states, extrapolated from a smearing of 0.15 eV. There the program solves a few k-points and interpolates to the rest, and the search's trials take a coarser mesh. The other methods are such single points on r²SCAN's deciding structures, on 34 k-points, scaled to their own volume of WSi2: PBEsol (480 eV, lengths × 0.9988) and RPBE (480 eV, lengths × 1.011). Lengths, charges and moments are r²SCAN's. A route is a chain of hops that carries H on without end, at least partly along the named direction, and its migration barrier is its highest point over that defect's lowest form. Each migration barrier counts from the lowest state in its own cell, so where the interface binds the mover it can have a higher one than the crystal and still carry more.", "known_errors": "In random cases without a gap, a second search, twice as hard and on another potential, changed the easiest direction's value by 0.03 eV on average (2% of the mean value), and by over 0.1 eV in 4 of 32, and the other direction's by 0.02 eV on average (1% of the mean value), and by over 0.1 eV in 3 of 32. In tests, mostly of metals' grain boundaries, a new search in a cell of about twice the area changed the easiest direction's value by 0.15 eV on average (8% of the mean value), and by over 0.1 eV in 7 of 12, and the other direction's by 0.13 eV on average (6% of the mean value), and by over 0.1 eV in 3 of 11. One ordered boundary or interface at 0 K isn't a real one, which is more disordered and has many routes. In MoSi2 and WSi2 a defect's energy can converge slowly with the cell's size. So a weak binding's sign may differ at a lower coverage. ", "lab_check": "This sort missed its lab check, of activation energies along wires' interfaces. Differences between liners or caps were off by 0.39 eV, or 128% of their measured size. Real liners and caps are often amorphous, and ours are crystals.", "clean_interface": {"method": "r²SCAN", "surface_cells_of_wire_and_partner": [4, 9], "angle_between_their_shortest_lattice_vectors_deg": 0.2, "wire_strain_percent": 0, "partner_principal_strains_percent": [3.1, 2.3], "wire_thickness_A": 13.7, "partner_thickness_A": 11.0, "wire_atoms_in_a_full_layer": 12, "wire_atoms_added_at_the_interface": 0, "wires_outer_layers": [{"atoms": 12, "spacing_from_the_partners_first_layer_A": 2.37}], "pairs_across_the_interface": {"Si-N": {"shortest_A": 3.71}, "Si-Ta": {"shortest_A": 2.53, "within_3.37_A": {"pairs_per_nm2": 26.8, "mean_A": 2.85}}, "W-N": {"shortest_A": 3.86}, "W-Ta": {"shortest_A": 2.58, "within_3.98_A": {"pairs_per_nm2": 24.0, "mean_A": 3.27}}}, "work_of_separation_J_m2": 4.76, "work_of_parting_one_layer_within_the_wire_J_m2": 4.04, "found_by": "learned potentials' searches over translations and the number of the wire's formula units, with the lowest forms relaxed in r²SCAN. The orientation and termination were chosen, and the interface was kept sharp."}, "in_the_perfect_crystal": [{"defect": "H as an interstitial", "searched": {"PET-MAD": {"starts": 30, "forms": 3, "paths": 79}, "r²SCAN": {"forms": 1, "paths": 2, "further_tops_looked_at": 7}}, "forms": [{"form": "A", "H": {"neighbours_A": {"Si": [1.8, 1.8], "W": [1.85, 1.85]}, "next_atom_beyond_those_A": 2.38, "Voronoi_volume_A3": 7.7, "Bader_charge_e": -0.64}, "over_the_lowest_form_eV": {"r²SCAN": 0.0}}], "main_hops": [{"hop": 1, "between_forms": ["A", "A"], "atoms_that_move_A": [["H", 2.27]], "H_at_the_top": {"neighbours_A": {"Si": [1.62, 1.62], "W": [1.71]}, "next_atom_beyond_those_A": 2.47, "Voronoi_volume_A3": 8.3, "Bader_charge_e": -0.83}, "top_over_its_two_ends_eV": {"r²SCAN": [0.31, 0.31]}, "top_over_the_lowest_form_eV": {"r²SCAN": 0.31}}], "lowest_route_in_any_direction": {"hops_in_a_repeat": 2, "repeat_A": 3.21, "highest_hop": 1, "migration_barrier_eV": {"r²SCAN": 0.31, "PBEsol": 0.37, "RPBE": 0.31}}}], "at_the_interface": [{"defect": "H as an interstitial", "searched": {"PET-MAD": {"starts": 211, "forms": 61, "paths": 226}, "r²SCAN": {"forms": 8, "paths": 6, "further_tops_looked_at": 6}}, "forms": [{"form": "A", "H": {"height_A": 0.85, "neighbours_A": {"Ta": [1.84, 1.86, 1.89]}, "next_atom_beyond_those_A": 2.3, "Voronoi_volume_A3": 9.6, "Bader_charge_e": -0.59}, "over_the_lowest_form_eV": {"r²SCAN": 0.0}}, {"form": "B", "H": {"height_A": 0.75, "neighbours_A": {"Ta": [1.87, 1.88, 1.91]}, "next_atom_beyond_those_A": 2.26, "Voronoi_volume_A3": 9.9, "Bader_charge_e": -0.61}, "over_the_lowest_form_eV": {"r²SCAN": 0.11}}, {"form": "C", "H": {"height_A": 0.71, "neighbours_A": {"Ta": [1.87, 1.88, 1.9]}, "next_atom_beyond_those_A": 2.38, "Voronoi_volume_A3": 9.8, "Bader_charge_e": -0.61}, "over_the_lowest_form_eV": {"r²SCAN": 0.13}}, {"form": "D", "H": {"height_A": 0.54, "neighbours_A": {"Ta": [1.89, 1.92, 1.95], "W": [1.96]}, "next_atom_beyond_those_A": 2.66, "Voronoi_volume_A3": 9.7, "Bader_charge_e": -0.66}, "over_the_lowest_form_eV": {"r²SCAN": 0.25}}, {"form": "E", "H": {"height_A": 0.24, "neighbours_A": {"Ta": [1.97, 2.03, 2.09], "W": [1.97], "Si": [2.16]}, "next_atom_beyond_those_A": 2.41, "Voronoi_volume_A3": 9.3, "Bader_charge_e": -0.51}, "over_the_lowest_form_eV": {"r²SCAN": 0.42}}, {"form": "F", "H": {"height_A": 0.43, "neighbours_A": {"Ta": [1.87, 1.93, 1.94], "Si": [2.04, 2.38], "N": [2.27]}, "next_atom_beyond_those_A": 2.66, "Voronoi_volume_A3": 9.1, "Bader_charge_e": -0.56}, "over_the_lowest_form_eV": {"r²SCAN": 0.48}}, {"form": "G", "H": {"height_A": 0.38, "neighbours_A": {"W": [1.77], "Ta": [1.92, 1.96, 1.99], "N": [2.25]}, "next_atom_beyond_those_A": 2.78, "Voronoi_volume_A3": 9.3, "Bader_charge_e": -0.61}, "over_the_lowest_form_eV": {"r²SCAN": 0.53}}], "main_hops": [{"hop": 1, "between_forms": ["G", "C"], "atoms_that_move_A": [["H", 1.75]], "H_at_the_top": {"height_A": 0.37, "neighbours_A": {"W": [1.72], "Ta": [1.81, 1.81]}, "next_atom_beyond_those_A": 2.35, "Voronoi_volume_A3": 9.9, "Bader_charge_e": -0.65}, "top_over_its_two_ends_eV": {"r²SCAN": [0.18, 0.58]}, "top_over_the_lowest_form_eV": {"r²SCAN": 0.71}}, {"hop": 2, "between_forms": ["E", "D"], "atoms_that_move_A": [["H", 1.79]], "H_at_the_top": {"height_A": 0.36, "neighbours_A": {"W": [1.74], "Ta": [1.81, 1.83]}, "next_atom_beyond_those_A": 2.43, "Voronoi_volume_A3": 10.0, "Bader_charge_e": -0.64}, "top_over_its_two_ends_eV": {"r²SCAN": [0.3, 0.47]}, "top_over_the_lowest_form_eV": {"r²SCAN": 0.72}}, {"hop": 3, "between_forms": ["E", "B"], "atoms_that_move_A": [["H", 1.83]], "H_at_the_top": {"height_A": 0.35, "neighbours_A": {"Ta": [1.78, 1.84]}, "next_atom_beyond_those_A": 2.11, "Voronoi_volume_A3": 9.6, "Bader_charge_e": -0.54}, "top_over_its_two_ends_eV": {"r²SCAN": [0.31, 0.62]}, "top_over_the_lowest_form_eV": {"r²SCAN": 0.73}}, {"hop": 4, "between_forms": ["F", "C"], "atoms_that_move_A": [["H", 1.65]], "H_at_the_top": {"height_A": 0.35, "neighbours_A": {"Ta": [1.78, 1.79]}, "next_atom_beyond_those_A": 2.09, "Voronoi_volume_A3": 9.5, "Bader_charge_e": -0.55}, "top_over_its_two_ends_eV": {"r²SCAN": [0.26, 0.61]}, "top_over_the_lowest_form_eV": {"r²SCAN": 0.74}}], "lowest_route_along_[-111]": {"hops_in_a_repeat": 6, "repeat_A": {"[-111]": 4.46, "the normal to [-111]": 7.85}, "highest_hop": 4, "migration_barrier_eV": {"r²SCAN": 0.74, "PBEsol": 0.66, "RPBE": 0.65}}, "lowest_route_along_the_normal_to_[-111]": {"hops_in_a_repeat": 6, "repeat_A": {"[-111]": 4.46, "the normal to [-111]": 7.85}, "highest_hop": 4, "migration_barrier_eV": {"r²SCAN": 0.74, "PBEsol": 0.66, "RPBE": 0.65}}}], "result": {"in the perfect crystal": {"migration_barrier_eV": {"r²SCAN": 0.31, "PBEsol": 0.37, "RPBE": 0.31}}, "along [-111]": {"migration_barrier_eV": {"r²SCAN": 0.74, "PBEsol": 0.66, "RPBE": 0.65}}, "along the normal to [-111]": {"migration_barrier_eV": {"r²SCAN": 0.74, "PBEsol": 0.66, "RPBE": 0.65}}, "segregation_energy_eV_negative_if_bound": {"r²SCAN": -1.43, "PBEsol": -1.34, "RPBE": -1.35}, "easiest_top_over_the_lowest_state_in_the_perfect_crystal_eV": {"r²SCAN": -0.69, "PBEsol": -0.68, "RPBE": -0.7}, "easiest_direction_less_the_perfect_crystal_eV": {"r²SCAN": 0.43, "PBEsol": 0.28, "RPBE": 0.34}, "agreement": "The methods agree on the sign. In r²SCAN, PBEsol and RPBE the migration barrier is higher along the interface. They span 0.15 eV, or 35% of the largest.", "with_the_segregation_energy_counted": {"about": "That difference plus the segregation energy is the change in the activation energy of the flux that this defect carries, while it's dilute and in equilibrium with the perfect crystal. A strongly bound one soon fills its sites, and then gains less. Another defect may carry more.", "easiest_direction_less_the_perfect_crystal_eV": {"r²SCAN": -1.0, "PBEsol": -1.06, "RPBE": -1.01}, "agreement": "The methods agree on the sign. In r²SCAN, PBEsol and RPBE that flux has a lower activation energy along the interface. They span 0.06 eV, or 6% of the largest."}, "log10_rates": {"about": "The common logarithm of (kT/h) exp(−E/kT), per second, with that migration barrier as E. The prefactor is assumed, and entropies and correlation are left out, so it may be off by a few powers of ten. It's for a defect that is already there.", "at_100_C": {"easiest direction": {"r²SCAN": 2.9, "PBEsol": 4.0, "RPBE": 4.1, "spread": 1.2}, "perfect crystal": {"r²SCAN": 8.7, "PBEsol": 7.9, "RPBE": 8.7, "spread": 0.8}}, "at_400_C": {"easiest direction": {"r²SCAN": 7.6, "PBEsol": 8.2, "RPBE": 8.3, "spread": 0.7}, "perfect crystal": {"r²SCAN": 10.8, "PBEsol": 10.4, "RPBE": 10.8, "spread": 0.4}}}}, "structures": {"of": "H as an interstitial, at the interface, relaxed in r²SCAN", "cell_A": [[9.0291, 0.0, 0.0], [4.4596, 7.8509, 0.0], [-0.1231, 0.2119, 24.719]], "interface_at_z_A": 12.36, "symbols": "W Si Si W Si Si W Si Si W Si Si N N N N N N N N N Ta Ta Ta Ta Ta Ta Ta Ta Ta W Si Si W Si Si W Si Si W Si Si W Si Si W Si Si W Si Si W Si Si W Si Si W Si Si W Si Si W Si Si W Si Si W Si Si W Si Si W Si Si W Si Si W Si Si W Si Si W Si Si Ta Ta Ta Ta Ta Ta Ta Ta Ta N N N N N N N N N Ta Ta Ta Ta Ta Ta Ta Ta Ta N N N N N N N N N Ta Ta Ta Ta Ta Ta Ta Ta Ta H", "lowest_form_A": [[1.06, 0.37, 24.56], [3.44, 1.45, 0.03], [10.17, 2.92, 24.44], [5.57, 0.4, 24.54], [7.84, 1.64, 24.46], [5.56, 3.06, 24.4], [3.32, 4.34, 24.53], [5.63, 5.58, 24.29], [12.51, 6.7, 0.02], [7.97, 4.25, 24.55], [10.13, 5.7, 24.45], [7.74, 6.95, 24.43], [7.55, 7.92, 20.69], [5.98, 5.33, 20.61], [4.56, 2.67, 20.68], [4.52, 7.92, 20.72], [3.02, 5.29, 20.72], [1.55, 2.69, 20.7], [10.52, 7.92, 20.73], [9.03, 5.28, 20.68], [7.56, 2.7, 20.68], [9.04, 6.99, 22.15], [7.42, 4.5, 22.04], [6.11, 1.78, 22.13], [6.05, 7.07, 22.1], [4.52, 4.4, 22.07], [3.1, 1.82, 22.22], [12.05, 7.01, 22.23], [10.51, 4.35, 22.18], [9.1, 1.89, 22.15], [6.84, 6.06, 2.07], [9.08, 7.37, 2.06], [2.33, 0.82, 2.12], [11.34, 6.06, 2.09], [4.59, 7.38, 2.12], [6.86, 0.84, 2.06], [4.61, 2.15, 2.08], [6.87, 3.45, 2.03], [4.6, 4.76, 2.05], [9.12, 2.13, 2.08], [2.34, 3.46, 2.06], [9.11, 4.75, 2.05], [7.98, 4.11, 4.34], [10.24, 5.42, 4.36], [7.96, 6.71, 4.33], [3.47, 4.11, 4.34], [5.73, 5.42, 4.33], [12.47, 6.72, 4.36], [5.75, 0.18, 4.34], [8.01, 1.5, 4.34], [5.74, 2.8, 4.35], [1.24, 0.18, 4.36], [3.5, 1.5, 4.35], [10.24, 2.8, 4.34], [9.14, 2.15, 6.62], [2.36, 3.46, 6.61], [9.11, 4.76, 6.62], [4.62, 2.15, 6.61], [6.88, 3.46, 6.62], [4.59, 4.76, 6.6], [11.37, 6.08, 6.62], [4.59, 7.4, 6.63], [6.88, 0.84, 6.6], [6.84, 6.08, 6.6], [9.11, 7.39, 6.61], [2.36, 0.84, 6.63], [1.25, 0.2, 8.89], [3.5, 1.5, 8.89], [10.26, 2.82, 8.9], [5.78, 0.2, 8.87], [8.02, 1.52, 8.93], [5.75, 2.8, 8.9], [3.48, 4.11, 8.88], [5.74, 5.44, 8.84], [12.49, 6.74, 8.91], [7.99, 4.12, 8.87], [10.25, 5.42, 8.9], [7.96, 6.72, 8.83], [6.84, 6.06, 11.1], [9.07, 7.38, 10.93], [2.38, 0.75, 11.23], [11.38, 6.06, 11.14], [4.58, 7.49, 11.32], [6.93, 0.8, 11.31], [4.63, 2.1, 11.14], [6.82, 3.46, 11.21], [4.63, 4.82, 10.98], [9.17, 2.29, 11.12], [2.46, 3.46, 11.24], [9.07, 4.86, 11.24], [9.05, 7.06, 13.45], [7.61, 4.4, 13.53], [6.02, 1.86, 13.57], [6.1, 7.08, 13.58], [4.46, 4.35, 13.48], [2.96, 1.84, 13.53], [11.94, 7.06, 13.63], [10.44, 4.41, 13.5], [9.03, 1.66, 13.64], [7.51, 7.93, 14.99], [6.03, 5.29, 14.97], [4.52, 2.66, 14.97], [4.49, 7.87, 15.08], [2.98, 5.28, 14.99], [1.49, 2.67, 15.01], [10.5, 7.92, 15.02], [9.04, 5.3, 14.98], [7.55, 2.67, 15.01], [9.02, 7.04, 16.4], [7.53, 4.42, 16.39], [6.04, 1.81, 16.42], [6.01, 7.03, 16.42], [4.52, 4.42, 16.39], [3.03, 1.81, 16.41], [12.02, 7.03, 16.44], [10.54, 4.42, 16.4], [9.05, 1.8, 16.44], [7.52, 7.92, 17.84], [6.02, 5.29, 17.82], [4.53, 2.68, 17.84], [4.49, 7.91, 17.87], [3.01, 5.29, 17.85], [1.53, 2.68, 17.86], [10.52, 7.91, 17.86], [9.03, 5.3, 17.83], [7.54, 2.68, 17.85], [9.03, 7.04, 19.28], [7.53, 4.43, 19.24], [6.06, 1.81, 19.28], [6.01, 7.05, 19.26], [4.52, 4.43, 19.25], [3.05, 1.81, 19.29], [12.03, 7.04, 19.31], [10.54, 4.43, 19.29], [9.06, 1.81, 19.3], [4.52, 6.17, 13.2]], "top_of_the_easiest_route_A": [[1.06, 0.37, 24.56], [3.44, 1.45, 0.03], [10.17, 2.92, 24.44], [5.57, 0.4, 24.54], [7.84, 1.64, 24.46], [5.56, 3.06, 24.4], [3.32, 4.34, 24.53], [5.63, 5.58, 24.29], [12.51, 6.7, 0.02], [7.97, 4.25, 24.55], [10.13, 5.7, 24.45], [7.74, 6.95, 24.43], [7.55, 7.92, 20.69], [5.98, 5.33, 20.61], [4.56, 2.67, 20.68], [4.52, 7.92, 20.72], [3.02, 5.29, 20.72], [1.55, 2.69, 20.7], [10.52, 7.92, 20.73], [9.03, 5.28, 20.68], [7.56, 2.7, 20.68], [9.04, 6.99, 22.15], [7.42, 4.5, 22.04], [6.11, 1.78, 22.13], [6.05, 7.07, 22.1], [4.52, 4.4, 22.07], [3.1, 1.82, 22.22], [12.05, 7.01, 22.23], [10.51, 4.35, 22.18], [9.1, 1.89, 22.15], [6.83, 6.07, 2.06], [9.07, 7.38, 2.06], [2.32, 0.83, 2.12], [11.33, 6.07, 2.09], [4.58, 7.39, 2.12], [6.85, 0.85, 2.06], [4.61, 2.16, 2.08], [6.86, 3.46, 2.02], [4.59, 4.77, 2.04], [9.11, 2.14, 2.08], [2.33, 3.46, 2.06], [9.1, 4.76, 2.05], [7.97, 4.13, 4.33], [10.22, 5.44, 4.35], [7.94, 6.73, 4.32], [3.45, 4.13, 4.33], [5.71, 5.44, 4.33], [12.45, 6.74, 4.35], [5.73, 0.2, 4.34], [7.99, 1.52, 4.33], [5.72, 2.82, 4.34], [1.22, 0.2, 4.35], [3.48, 1.52, 4.35], [10.22, 2.82, 4.33], [9.1, 2.18, 6.61], [2.33, 3.49, 6.59], [9.08, 4.79, 6.61], [4.59, 2.18, 6.6], [6.85, 3.49, 6.61], [4.56, 4.79, 6.6], [11.34, 6.11, 6.61], [4.56, 7.42, 6.62], [6.85, 0.87, 6.6], [6.82, 6.11, 6.6], [9.08, 7.42, 6.61], [2.33, 0.87, 6.62], [1.21, 0.24, 8.87], [3.45, 1.54, 8.87], [10.22, 2.86, 8.89], [5.75, 0.23, 8.88], [7.99, 1.55, 8.93], [5.72, 2.84, 8.87], [3.44, 4.16, 8.85], [5.71, 5.48, 8.83], [12.46, 6.78, 8.91], [7.96, 4.16, 8.86], [10.22, 5.46, 8.9], [7.92, 6.76, 8.85], [6.79, 6.1, 11.12], [9.02, 7.45, 10.98], [2.29, 0.84, 11.17], [11.35, 6.09, 11.14], [4.55, 7.48, 11.4], [6.89, 0.83, 11.27], [4.58, 2.2, 11.05], [6.77, 3.5, 11.2], [4.58, 4.86, 10.93], [9.1, 2.32, 11.13], [2.42, 3.48, 11.22], [9.04, 4.89, 11.24], [9.06, 6.95, 13.54], [7.63, 4.4, 13.53], [6.05, 1.86, 13.54], [6.04, 7.03, 13.59], [4.51, 4.44, 13.45], [3.02, 1.83, 13.56], [12.0, 7.04, 13.62], [10.48, 4.4, 13.51], [9.09, 1.66, 13.64], [7.52, 7.9, 15.02], [6.03, 5.28, 14.96], [4.54, 2.66, 14.96], [4.51, 7.85, 15.07], [3.01, 5.28, 14.97], [1.52, 2.66, 15.02], [10.52, 7.9, 15.02], [9.05, 5.26, 15.0], [7.56, 2.65, 14.99], [9.03, 7.03, 16.42], [7.54, 4.4, 16.39], [6.06, 1.79, 16.41], [6.02, 7.02, 16.43], [4.53, 4.41, 16.38], [3.04, 1.79, 16.42], [12.04, 7.02, 16.44], [10.56, 4.4, 16.41], [9.07, 1.78, 16.44], [7.52, 7.91, 17.85], [6.03, 5.28, 17.82], [4.54, 2.67, 17.84], [4.5, 7.9, 17.87], [3.02, 5.28, 17.84], [1.54, 2.67, 17.86], [10.53, 7.9, 17.86], [9.04, 5.29, 17.84], [7.55, 2.67, 17.84], [9.03, 7.03, 19.28], [7.54, 4.42, 19.24], [6.06, 1.8, 19.27], [6.02, 7.04, 19.27], [4.53, 4.42, 19.25], [3.06, 1.8, 19.29], [12.04, 7.04, 19.31], [10.55, 4.42, 19.29], [9.07, 1.8, 19.3], [3.79, 0.47, 12.71]]}, "run_times": ["search for forms and paths on the learned potential PET-MAD (136 atoms): 1,518 s on 16 vCPUs (AMD EPYC).", "r²SCAN relaxations of forms, paths and saddles in the DFT code, 7 runs (136 atoms): 29 to 90 s each on one H100.", "force constants on the learned potential PET-MAD, from which DFT's optimiser starts, 6 runs (136 atoms): 47 to 187 s each on 8 vCPUs (AMD EPYC).", "search for forms and paths on the learned potential PET-MAD, 10 runs (82 to 136 atoms): 3 to 557 s each on 8 vCPUs (AMD EPYC, Intel Xeon).", "r²SCAN single point, with a search for lower electronic states, in the DFT code, 13 runs (136 to 433 atoms): 41 to 78 s each on one H100.", "PBEsol stresses of the perfect crystal, for its lattice, in the DFT code (3 atoms): 22 s on 16 vCPUs (AMD EPYC).", "PBEsol single point, with a search for lower electronic states, in the DFT code, 5 runs (136 to 433 atoms): 24 to 39 s each on one H100.", "RPBE stresses of the perfect crystal, for its lattice, in the DFT code (3 atoms): 25 s on 16 vCPUs (AMD EPYC).", "RPBE single point, with a search for lower electronic states, in the DFT code, 5 runs (136 to 433 atoms): 24 to 43 s each on one H100.", "r²SCAN single point, with a search for lower electronic states, in the DFT code (135 atoms): 44 s on one H200.", "PBEsol single point, with a search for lower electronic states, in the DFT code (135 atoms): 30 s on one H200.", "RPBE single point, with a search for lower electronic states, in the DFT code (135 atoms): 28 s on one H200.", "r²SCAN relaxations of forms, paths and saddles in the DFT code, 6 runs (82 atoms): 180 to 2,730 s each on 8 vCPUs (AMD EPYC, Intel Xeon).", "r²SCAN single point, with a search for lower electronic states, in the DFT code, 4 runs (81 to 82 atoms): 246 to 938 s each on 8 vCPUs (AMD EPYC, Intel Xeon).", "PBEsol single point, with a search for lower electronic states, in the DFT code, 4 runs (81 to 82 atoms): 121 to 392 s each on 8 vCPUs (AMD EPYC, Intel Xeon).", "RPBE single point, with a search for lower electronic states, in the DFT code, 4 runs (81 to 82 atoms): 132 to 433 s each on 8 vCPUs (AMD EPYC, Intel Xeon).", "r²SCAN relaxation (82 atoms): 124 s on 8 vCPUs (Intel Xeon).", "r²SCAN relaxation (433 atoms): 22 s on one H100."]}